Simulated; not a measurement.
{"series": "Adsorption of the hydrogen halides on AlN(0001), with NH₂ on three in four of the top Al atoms and NH₃ on the rest", "what_changes": "the halogen", "about": "These values are gathered from the members' own records, and the series may have further members that aren't given here. A pair of members is compared in the methods that have both. The methods disagree on it if two put it in opposite orders, each by more than any stated margin, and it's otherwise too close to tell if one is within that margin. Signs are counted likewise. A percentage is null where the mean size is within the margin. Agreement between methods doesn't show that they're right.", "quantities": [{"quantity": "adsorption energy, in eV", "methods_and_checks": ["Plane-wave PAW DFT, with one adsorbate in a periodic slab's cell. A learned potential proposed the poses, r²SCAN+rVV10 relaxed the best, and the other functionals took its lowest structure, which they relaxed again on metals and left as it was elsewhere, so another form may be lower in them. Each value is for the lowest structure found in which the adsorbate stays whole, counted from the clean slab and the free adsorbate, and is negative for binding. A member that reacted in every start, or in effect in its lowest structure, is missing. Reactions weren't searched for and no barrier was calculated, so a member with no remark on a lower product may be only metastable too. Members can also differ in their cell, as each one's coverage shows, and unlike surfaces in their slab's thickness and in how fully they're ended."], "members": [{"member": "HF", "note": "1.0 per nm²; hydrogen-bonded; the search also met a lower product of a reaction, at -1.66 eV in r²SCAN+rVV10; its class is unchecked against measurements", "r²SCAN+rVV10": -0.48, "rev-vdW-DF2": -0.4, "RPBE-D3": -0.4, "HSE06-D3": -0.41, "ωB97M-V": -0.34}, {"member": "HCl", "note": "1.0 per nm²; no bond to the surface; the search also met a lower product of a reaction, at -1.20 eV in r²SCAN+rVV10; its class is unchecked against measurements", "r²SCAN+rVV10": -0.16, "rev-vdW-DF2": -0.14, "RPBE-D3": -0.15, "HSE06-D3": -0.16, "ωB97M-V": -0.16}, {"member": "HBr", "note": "1.0 per nm²; no bond to the surface; the search also met a lower product of a reaction, at -1.38 eV in r²SCAN+rVV10; its class is unchecked against measurements", "r²SCAN+rVV10": -0.22, "rev-vdW-DF2": -0.19, "RPBE-D3": -0.22, "HSE06-D3": -0.24, "ωB97M-V": -0.21}], "agreement": {"margin": 0.05, "all methods": {"on_each_member's_sign": {"agree": 3, "disagree": 0}, "on_each_pair's_order": {"agree": 2, "disagree": 0, "too_close_to_tell": 1}}, "rev-vdW-DF2 against r²SCAN+rVV10": {"on_each_member's_sign": {"agree": 3, "disagree": 0}, "on_each_pair's_order": {"agree": 2, "disagree": 0, "too_close_to_tell": 1}, "mean_difference": 0.0433, "mean_absolute_difference_as_percent_of_the_mean_size": 15.1, "mean_absolute_difference_in_changes_between_members_as_percent_of_their_mean_size": 18.7}, "RPBE-D3 against r²SCAN+rVV10": {"on_each_member's_sign": {"agree": 3, "disagree": 0}, "on_each_pair's_order": {"agree": 3, "disagree": 0}, "mean_difference": 0.03, "mean_absolute_difference_as_percent_of_the_mean_size": 10.5, "mean_absolute_difference_in_changes_between_members_as_percent_of_their_mean_size": 25.0}, "HSE06-D3 against r²SCAN+rVV10": {"on_each_member's_sign": {"agree": 3, "disagree": 0}, "on_each_pair's_order": {"agree": 3, "disagree": 0}, "mean_difference": 0.0167, "mean_absolute_difference_as_percent_of_the_mean_size": 10.5, "mean_absolute_difference_in_changes_between_members_as_percent_of_their_mean_size": 28.1}, "ωB97M-V against r²SCAN+rVV10": {"on_each_member's_sign": {"agree": 3, "disagree": 0}, "on_each_pair's_order": {"agree": 2, "disagree": 0, "too_close_to_tell": 1}, "mean_difference": 0.05, "mean_absolute_difference_as_percent_of_the_mean_size": 17.4, "mean_absolute_difference_in_changes_between_members_as_percent_of_their_mean_size": 43.7}}}]}